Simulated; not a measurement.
{"property": "nucleation of a metal on a surface: a small cluster, flat against heaped", "metal": "Au", "atoms": 2, "substrate": "Cu(100)", "series": ["Au clusters on Cu(100), by the number of atoms", "Clusters of 2 atoms on Cu(100), by the metal", "Clusters of 2 Au atoms, by the substrate"], "slab": "The slab was cut from the bulk crystal, and its lowest 32 atoms are held. Its cell has 80 atoms.", "method": "Plane-wave PAW DFT, with a dipole correction, a 3×3 k-mesh and 0.15 eV of Gaussian smearing, from which the energies are extrapolated to none. r²SCAN+rVV10 (cutoff 450 eV) chose the structures. RPBE (420 eV) and PBEsol (420 eV) relaxed those again wherever they give a value, with no wider search. Each of these has its own lattice constant. In the DFT code each final energy had a search for lower electronic states with collinear spins, which doesn't try every magnetic order. There is no spin–orbit, zero-point or thermal term, and no vibrations were calculated. The free atom is in each method's lowest state, which needn't be the real atom's.", "search": "The learned potentials PET-MAD-S v1.6.0 and PET-OMat-S v1.0.0 (with D3) relaxed 200 random, grown and altered starts, and any that split or came within 4.3 Å of its periodic image was dropped. r²SCAN+rVV10 at 450 eV on a 2×2 k-mesh shifted off Γ began to relax 6 of their low structures, and went on with 4, of which 4 had the full settings. A potential also chose some of the relaxations' steps, but every structure here ends on DFT's own forces (at most 0.06 eV/Å, or 0.08 in the other relaxed methods).", "definitions": "A cluster is heaped if an atom sits on top of others, or stands over 1.2 Å above one and clearly further from the slab, so an upright one counts. Any other is called flat, and can be tilted, puckered or even three-dimensional. Either may be a saddle. One under which a bond of the slab has parted counts apart, as reacted. Reactions, alloying and defects weren't searched for. But for their difference, the energies are of the lower of flat and heaped, and a positive binding is a gain.", "known_errors": "This method missed our own marks against measurements. In r²SCAN+rVV10, dimers' binding on metals had a median error of 47% (0.09 eV; always guessing the measured median gives 34%), too strong in 6 of 14, with the right sign in 10 of 11 changes over 0.1 eV. Lone atoms' binding, nearly all on metals, had a median error of 26% (0.53 eV; always guessing the measured median gives 15%), too strong in 21 of 26, with the right sign in 48 of 62 changes over 0.1 eV. Whether the flat cluster of six is the lower gave the observed wetting in 50 of 59 pairs, and wrongly said 'wets' in 9 and 'does not wet' in 0, while guessing that metals alone are wetted gets 50. No nitride, silica or passivated face was among these. A search of twice the effort from another seed, on 25 random pairs of this sort, ended over 0.1 eV lower for 8 of 129 structures and as much higher for 1 (by at most 1.2 eV, or 11% of that one's binding against free atoms). It found 6 forms that the first hadn't, and missed 3. With a denser mesh (and a metal one layer thicker) or a wider sheet, the binding per atom of 12 clusters of four against free atoms moved by at most 0.09 eV (2%). Heaped less flat moved by at most 0.11 eV (10% of its mean size), but for one case whose new search missed the lowest heap, by 2.0 eV.", "energies_eV": {"heaped less flat, for the whole cluster (positive if flat is lower)": {"r²SCAN+rVV10": 1.9, "RPBE": 1.16, "PBEsol": 1.81}, "binding per atom, against lone adatoms": {"r²SCAN+rVV10": 0.07, "RPBE": 0.03, "PBEsol": 0.09}, "binding of the last atom, against a lone adatom": {"r²SCAN+rVV10": 0.14, "RPBE": 0.06, "PBEsol": 0.18}, "energy per atom over the bulk metal": {"r²SCAN+rVV10": -0.03, "RPBE": -0.23, "PBEsol": -0.01}, "binding per atom, against free atoms": {"r²SCAN+rVV10": 3.85, "RPBE": 2.69, "PBEsol": 3.74}}, "agreement_on_the_sign": {"heaped less flat, for the whole cluster (positive if flat is lower)": "all 3 methods agree", "binding per atom, against lone adatoms": "too close to tell, as a value is within 0.04 eV of zero"}, "structures_in_r²SCAN+rVV10": {"surface_cell_ang": [[10.07, 0.0], [0.0, 10.07]], "flat": {"shape": "a line", "raised_atoms": 0, "distances_between_neighbours_ang": [2.76], "each_atom's_nearest_in_the_slab_ang": ["Cu 2.52, Cu 2.52, Cu 2.60, Cu 2.60", "Cu 2.52, Cu 2.52, Cu 2.60, Cu 2.60"], "heights_over_the_clean_slab's_highest_atom_but_H_ang": [1.85, 1.85], "largest_move_of_a_slab_atom_but_H_ang": 0.1, "bader_charge_e": -0.7, "atoms'_Hirshfeld_moments_muB": [0.0, 0.0], "moment_of_the_cell_muB": 0.0, "work_function_eV": 4.7, "binding_within_the_cluster_lifted_off_and_frozen_eV": 2.12, "binding_of_that_frozen_cluster_to_the_slab_eV": 5.58, "distance_to_its_periodic_image_ang": 7.3, "atoms_from_its_middle_ang": ["Au 0.00 1.38 0.00", "Au 0.00 -1.38 0.00"], "nearest_slab_atoms_ang": ["Cu -1.29 -2.57 -1.81", "Cu 1.29 2.57 -1.81", "Cu 1.29 -2.57 -1.81", "Cu -1.29 2.57 -1.81", "Cu -1.32 0.00 -1.76", "Cu 1.32 0.00 -1.76"]}, "heaped": {"shape": "a line", "raised_atoms": 1, "distances_between_neighbours_ang": [2.52], "each_atom's_nearest_in_the_slab_ang": ["Cu 4.13", "Cu 2.52, Cu 2.53, Cu 2.53, Cu 2.54"], "heights_over_the_clean_slab's_highest_atom_but_H_ang": [4.09, 1.78], "largest_move_of_a_slab_atom_but_H_ang": 0.07, "bader_charge_e": -0.5, "atoms'_Hirshfeld_moments_muB": [0.0, 0.0], "moment_of_the_cell_muB": 0.0, "work_function_eV": 5.09, "binding_within_the_cluster_lifted_off_and_frozen_eV": 2.45, "binding_of_that_frozen_cluster_to_the_slab_eV": 3.34, "distance_to_its_periodic_image_ang": 9.6, "atoms_from_its_middle_ang": ["Au -0.36 -0.36 1.15", "Au 0.36 0.36 -1.15"], "nearest_slab_atoms_ang": ["Cu -0.92 -0.93 -2.90", "Cu 1.67 -0.92 -2.91", "Cu -0.91 1.66 -2.91", "Cu 1.66 1.65 -2.91"]}}, "lone_adatom": {"binding_against_the_free_atom_eV": {"r²SCAN+rVV10": 3.78, "RPBE": 2.66, "PBEsol": 3.65}, "in_r²SCAN+rVV10": {"each_atom's_nearest_in_the_slab_ang": ["Cu 2.53, Cu 2.53, Cu 2.54, Cu 2.54"], "heights_over_the_clean_slab's_highest_atom_but_H_ang": [1.8], "largest_move_of_a_slab_atom_but_H_ang": 0.06, "bader_charge_e": -0.4, "atoms'_Hirshfeld_moments_muB": [0.0], "moment_of_the_cell_muB": 0.0, "work_function_eV": 4.62}}, "free_atom's_unpaired_electrons": {"r²SCAN+rVV10": 1.0, "RPBE": 1.0, "PBEsol": 1.0}, "bulk_metal_cohesive_energy_eV": {"r²SCAN+rVV10": 3.82, "RPBE": 2.46, "PBEsol": 3.73}, "clean_slab_in_r²SCAN+rVV10": {"work_function_eV": 4.6}, "run_times": ["search for a cluster's structures on the learned potential PET-MAD-S v1.6.0, 2 runs (81 to 82 atoms): 156 to 486 s each on 8 vCPUs (AMD EPYC).", "search for a cluster's structures on the learned potential PET-OMat-S v1.0.0, 2 runs (81 to 82 atoms): 89 to 135 s each on 8 vCPUs (AMD EPYC).", "r²SCAN+rVV10 points of a first look at a cluster (first steps chosen on PET-MAD-S v1.6.0, corrected to them), in the DFT code, 4 runs (81 to 82 atoms): 113 to 207 s each on 8 vCPUs (AMD EPYC 9755, Intel Xeon).", "r²SCAN+rVV10 points of a first look at a cluster (first steps chosen on PET-OMat-S v1.0.0, corrected to them), in the DFT code, 4 runs (81 to 82 atoms): 124 to 249 s each on 8 vCPUs (AMD EPYC 9755).", "r²SCAN+rVV10 points that relax a cluster, with the search for lower states (first steps chosen on PET-MAD-S v1.6.0, corrected to them), in the DFT code, 4 runs (81 to 82 atoms): 539 to 977 s each on 16 vCPUs (AMD EPYC, Intel Xeon).", "r²SCAN+rVV10 points that relax a cluster, with the search for lower states (first steps chosen on PET-OMat-S v1.0.0, corrected to them), in the DFT code (82 atoms): 848 s on 16 vCPUs (Intel Xeon 6975P-C).", "RPBE points that relax a cluster, with the search for lower states (first steps chosen on PET-MAD-S v1.6.0, corrected to them), in the DFT code, 2 runs (81 to 82 atoms): 453 to 526 s each on 16 vCPUs (Intel Xeon, Intel Xeon 6975P-C).", "PBEsol points that relax a cluster, with the search for lower states (first steps chosen on PET-MAD-S v1.6.0, corrected to them), in the DFT code, 2 runs (81 to 82 atoms): 208 to 246 s each on 16 vCPUs (AMD EPYC).", "r²SCAN+rVV10 single points of a cluster lifted off its slab, with the search for lower states, in the DFT code, 2 runs (2 atoms): 71 to 75 s each on 8 vCPUs (AMD EPYC 9755).", "RPBE points that relax a cluster, with the search for lower states (first steps chosen on PET-OMat-S v1.0.0, corrected to them), in the DFT code (82 atoms): 449 s on 16 vCPUs (Intel Xeon).", "PBEsol points that relax a cluster, with the search for lower states (first steps chosen on PET-OMat-S v1.0.0, corrected to them), in the DFT code (82 atoms): 504 s on 16 vCPUs (AMD EPYC 9755).", "r²SCAN+rVV10 relaxation of a bulk metal in the DFT code, 2 runs (1 atoms): 8 s each on 8 vCPUs (AMD EPYC).", "r²SCAN+rVV10 relaxation of a clean slab (80 atoms): 418 s on 16 vCPUs (AMD EPYC).", "test of whether clusters break a slab's bonds, on the learned potential PET-MAD-S v1.6.0 (84 atoms): 229 s on 4 vCPUs (AMD EPYC).", "test of whether clusters break a slab's bonds, on the learned potential PET-OMat-S v1.0.0 (84 atoms): 115 s on 4 vCPUs (AMD EPYC).", "RPBE relaxation of a bulk metal in the DFT code, 2 runs (1 atoms): 6 to 7 s each on 8 vCPUs (AMD EPYC).", "RPBE relaxation of a clean slab, 2 runs (80 atoms): 22 to 231 s each on 16 vCPUs (AMD EPYC).", "PBEsol relaxation of a bulk metal in the DFT code, 2 runs (1 atoms): 7 s each on 8 vCPUs (AMD EPYC).", "PBEsol relaxation of a clean slab, 2 runs (80 atoms): 21 to 212 s each on 16 vCPUs (AMD EPYC).", "r²SCAN+rVV10 single point of a clean slab, with the search for lower states, in the DFT code (80 atoms): 384 s on 16 vCPUs (AMD EPYC).", "r²SCAN+rVV10 states of a free atom in the DFT code (1 atoms): 21 s on 8 vCPUs (AMD EPYC).", "RPBE single point of a clean slab, with the search for lower states, in the DFT code (80 atoms): 235 s on 16 vCPUs (AMD EPYC).", "RPBE states of a free atom in the DFT code (1 atoms): 9 s on 8 vCPUs (AMD EPYC).", "PBEsol single point of a clean slab, with the search for lower states, in the DFT code (80 atoms): 212 s on 16 vCPUs (AMD EPYC).", "PBEsol states of a free atom in the DFT code (1 atoms): 10 s on 8 vCPUs (AMD EPYC)."]}